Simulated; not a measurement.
{"material": "Fd-3m Bi₂Sn₂O₇(110) on Fd-3m Gd₂Ti₂O₇(110)", "family": "junctions of semiconductors and insulators", "design": {"substrate": "Gd2Ti2O7", "film": "Bi2Sn2O7", "fit": 1}, "method": "One abrupt interface between two stoichiometric slabs in vacuum, at 0 K, with the film strained to the substrate. The bulk runs that line the slabs up are on that build too, but HSE06's edges are from an earlier one, and keep the places that they have there against the middle of r²SCAN+rVV10's gap. Indices are on the axes of each space group's standard setting. Each crystal was relaxed beforehand in r²SCAN+rVV10 in VASP. The learned potential PET-MAD ranked its faces and endings, and with D3 chose the arrangement, and but for magnetic metals and some other magnets set the film's thinning and inner displacements and each slab's far face, which DFT at first holds as they are. On earlier builds of our DFT code (PAW, 480 eV, dipole correction), r²SCAN+rVV10 first relaxed up to 6 Å on each side of the interface, and the same atoms of each slab alone, for up to three pairs of endings. The reported pair is the one that then had the highest work of separation less the cost of its two cuts, which is the potential's less what the bare slabs gain in DFT. Our DFT code's own optimiser moved every atom of the film, in the joined cell and alone, and the substrate's outer layers in the joined cell. The bare substrate stayed as it was. Band edges are those of the unstrained bulk crystals in HSE06, plus any spin–orbit shift, lined up by the atoms' potentials in each slab's middle, and followed to the interface along any field there. The spin–orbit shifts of Bi₂Sn₂O₇ are HSE06's own, on that build. They're how far the whole zone's edges move, against the mean potential, when the coupling is turned on. The spin–orbit shifts of Gd₂Ti₂O₇ are from r²SCAN in VASP.", "check_against_measurements": {"summary": "The valence offsets were compared with published measurements on 103 pairs, whatever face was measured, and the conduction offsets on 40, many of them derived from measured gaps. They were 0.91 and 0.93 eV off (root mean square). Half of the valence offsets were within 0.38 eV, but 19 missed by over 1 eV, and the worst by 3.9 eV. Sorted afterwards, those with a face that is said to be made neutral by a partly filled plane, or with a warning of a field, did no better than predicting no change, and those with a gap of over 6 eV were about 1.2 eV off. The work and the dipole are unchecked. About a fifth of the library was added after this comparison: most of its magnets, ordered alloys and semimetals, every crystal of over 24 atoms, and those with Pr, Nd or a noble gas.", "properties": {"valence offset": {"bar": "missed, with a mean error in a change of 0.92 eV, against a bar of 0.35 and 1.76 for predicting no change", "least_change_taken_as_resolved": "0.95 eV"}, "conduction offset": {"bar": "missed, with a mean error in a change of 0.70 eV, against a bar of 0.35 and 1.42 for predicting no change", "least_change_taken_as_resolved": "0.95 eV"}}}, "known_limit": "Our DFT code often warns that a k-mesh, which is shifted off Γ, lacks the crystal's symmetry. For 107 bulk crystals with that warning, the HSE06 gaps were within 0.1 eV of VASP's. Its effect on the slabs is untested.", "warnings": ["Nothing tests how far the two crystals would react in time, or whether this interface could be grown. Other faces, endings or oxygen contents can give very different values."], "caution": "Some of these results are doubtful; see the notes after them.", "substrate": {"formula": "Gd2Ti2O7", "space_group": "Fd-3m", "lattice_lengths_A": [10.132, 10.132, 10.132], "face": "(110)", "cells_in_the_ending": 1, "outer_planes_before_relaxing": "O₂, GdTi at 0.3 Å, O₂ at 0.7 Å, Gd₂Ti₂O₆ at 2.1 Å (the cut goes through a plane of O₄, and leaves it partly filled, with O₂)", "on_the_relaxed_bare_face": "each element's outermost atom lies at a depth of 0.0 Å for O, 0.3 Å for Gd and 0.4 Å for Ti", "hse06_gap_eV": 4.49, "r2scan_rvv10_gap_without_spin_orbit_coupling_eV": 3.28, "spin_orbit_coupling_included": true, "bare_ionisation_energy_eV": 6.95, "bare_electron_affinity_eV": 2.46}, "film": {"formula": "Bi2Sn2O7", "space_group": "Fd-3m", "lattice_lengths_A": [10.61, 10.61, 10.61], "face": "(110)", "cells_in_the_ending": 1, "outer_planes_before_relaxing": "O₂, BiSn at 0.3 Å, O₂ at 0.7 Å, Bi₂Sn₂O₆ at 2.2 Å (the cut goes through a plane of O₄, and leaves it partly filled, with O₂)", "on_the_relaxed_bare_face": "each element's outermost atom lies at a depth of 0.0 Å for O, 0.2 Å for Bi and 0.6 Å for Sn", "note": "The lattice lengths are the unstrained crystal's, and the bare levels the strained film's.", "hse06_gap_eV": 3.37, "r2scan_rvv10_gap_without_spin_orbit_coupling_eV": 3.09, "spin_orbit_coupling_included": true, "bare_ionisation_energy_eV": 7.01, "bare_electron_affinity_eV": 3.64}, "fit": "1 cell of Bi₂Sn₂O₇(110) on 1 of Gd₂Ti₂O₇(110), with [1-10] along [1-10], in 72.6 Å² and 242 atoms; the film is strained by −4.5% and −4.5% in the plane, and started at +5.6% along its normal", "values": {"valence_offset_eV": 0.36, "conduction_offset_eV": -0.76, "work_of_separation_J_per_m2": 2.41, "shortest_distance_across_A": 1.96, "interface_dipole_eV": 0.42, "alignment": "straddling (type I), with the lower conduction edge in Bi₂Sn₂O₇ and the higher valence edge in Bi₂Sn₂O₇"}, "standard_errors": {}, "definitions": {"valence_offset_eV": "The film's valence edge less the substrate's.", "conduction_offset_eV": "The film's conduction edge less the substrate's.", "work_of_separation_J_per_m2": "The energy to part the interface into two relaxed slabs, with the film still strained.", "shortest_distance_across_A": "The shortest distance between an atom of the substrate and one of the film.", "interface_dipole_eV": "How far joining raises the film's levels against the substrate's, from where a common vacuum level puts them."}, "search": ["the learned potential PET-MAD, with D3's dispersion, relaxed 32 placings, and has a work of separation of 2.45 J/m² for this one", "Gd₂Ti₂O₇ ends, before relaxing and in one cell of its face, in O₂, GdTi at 0.3 Å, O₂ at 0.7 Å, Gd₂Ti₂O₆ at 2.1 Å (the cut goes through a plane of O₄, and leaves it partly filled, with O₂)", "Bi₂Sn₂O₇ ends, before relaxing and in one cell of its face, in O₂, BiSn at 0.3 Å, O₂ at 0.7 Å, Bi₂Sn₂O₆ at 2.2 Å (the cut goes through a plane of O₄, and leaves it partly filled, with O₂)", "the potential has no spin, and was given Y in place of Gd"], "other_endings": [], "bonding": "shortest distance across 1.96 Å (O–Ti, the film's atom first); contacts within 1.17 times their covalent radii and 0.7 Å of both atoms' shortest: O–Ti 4.1 per nm² at 1.96–2.05 Å, Sn–O 4.1 per nm² at 2.03–2.07 Å, Bi–O 2.8 per nm² at 2.24–2.45 Å, O–Gd 5.5 per nm² at 2.27–2.55 Å", "structure": {"cell_A": [[7.165, 0.0, 0.0], [0.0, 10.132, 0.0], [0.0, 0.0, 56.0]], "symbols": "O O Gd Ti O O Gd Gd Ti Ti O O O O O O O O O O Gd Gd Ti Ti O O O O Gd Gd Ti Ti O O O O O O O O O O Gd Gd Ti Ti O O O O Gd Gd Ti Ti O O O O O O O O O O Gd Gd Ti Ti O O O O Gd Gd Ti Ti O O O O O O O O O O Gd Gd Ti Ti O O O O Gd Gd Ti Ti O O O O O O O O O O Gd Gd Ti Ti O O O O Gd Gd Ti Ti O O O O O O O O Gd Ti O O O O Bi Sn O O Bi Bi Sn Sn O O O O O O O O O O Bi Bi Sn Sn O O O O Bi Bi Sn Sn O O O O O O O O O O Bi Bi Sn Sn O O O O Bi Bi Sn Sn O O O O O O O O O O Bi Bi Sn Sn O O O O Bi Bi Sn Sn O O O O O O O O O O Bi Bi Sn Sn O O O O Bi Bi Sn Sn O O O O O O O O Bi Sn O O", "substrate_atoms": 132, "positions_from_the_learned_potential_A": [[2.02, 7.67, 7.16], [5.14, 7.67, 7.16], [7.16, 9.12, 7.49], [3.58, 8.65, 7.51], [5.0, 0.04, 7.69], [2.17, 0.04, 7.69], [5.36, 6.44, 9.13], [1.81, 6.44, 9.14], [5.28, 1.11, 9.19], [1.88, 1.1, 9.19], [7.16, 7.86, 9.17], [3.58, 5.24, 9.11], [3.58, 1.97, 9.1], [0.0, 0.84, 8.83], [3.58, 8.11, 9.22], [7.16, 4.92, 9.04], [5.14, 10.13, 10.62], [5.71, 2.63, 10.41], [1.45, 2.63, 10.42], [2.02, 10.12, 10.62], [3.58, 3.73, 10.61], [0.0, 8.75, 11.11], [3.58, 8.81, 11.08], [0.0, 3.93, 10.59], [2.13, 7.63, 11.27], [1.45, 5.11, 11.23], [5.72, 5.11, 11.23], [5.04, 7.63, 11.27], [1.73, 1.42, 12.68], [5.43, 1.41, 12.69], [1.81, 6.25, 12.7], [5.38, 6.26, 12.7], [3.58, 2.61, 12.61], [7.16, 0.07, 12.73], [7.16, 7.16, 12.71], [3.58, 5.59, 12.74], [7.16, 3.01, 12.67], [3.58, 9.74, 12.68], [1.46, 5.07, 14.13], [2.12, 7.6, 14.13], [5.04, 7.6, 14.13], [5.7, 5.07, 14.13], [0.0, 8.87, 14.46], [3.58, 3.8, 14.46], [0.0, 3.8, 14.46], [3.58, 8.87, 14.46], [5.7, 2.53, 14.8], [5.04, 0.0, 14.8], [2.12, 0.0, 14.8], [1.46, 2.53, 14.8], [5.37, 6.33, 16.26], [1.79, 6.33, 16.26], [5.37, 1.27, 16.26], [1.79, 1.27, 16.26], [0.0, 7.6, 16.26], [3.58, 5.07, 16.26], [3.58, 2.07, 16.26], [0.0, 0.47, 16.26], [3.58, 8.07, 16.26], [0.0, 4.6, 16.26], [5.04, 0.0, 17.72], [5.7, 2.53, 17.72], [1.46, 2.53, 17.72], [2.12, 0.0, 17.72], [3.58, 3.8, 18.05], [0.0, 8.87, 18.05], [3.58, 8.87, 18.05], [0.0, 3.8, 18.05], [2.12, 7.6, 18.38], [1.46, 5.07, 18.38], [5.7, 5.07, 18.38], [5.04, 7.6, 18.38], [1.79, 1.27, 19.84], [5.37, 1.27, 19.84], [1.79, 6.33, 19.84], [5.37, 6.33, 19.84], [3.58, 2.53, 19.84], [0.0, 0.0, 19.84], [0.0, 7.13, 19.84], [3.58, 5.53, 19.84], [0.0, 3.0, 19.84], [3.58, 9.66, 19.84], [1.46, 5.07, 21.3], [2.12, 7.6, 21.3], [5.04, 7.6, 21.3], [5.7, 5.07, 21.3], [0.0, 8.87, 21.63], [3.58, 3.8, 21.63], [0.0, 3.8, 21.63], [3.58, 8.87, 21.63], [5.7, 2.53, 21.96], [5.04, 0.0, 21.96], [2.12, 0.0, 21.96], [1.46, 2.53, 21.96], [5.38, 6.33, 23.4], [1.8, 6.34, 23.41], [5.37, 1.25, 23.41], [1.8, 1.25, 23.41], [0.0, 7.6, 23.4], [3.59, 5.08, 23.39], [3.58, 2.08, 23.41], [0.0, 0.46, 23.39], [3.58, 8.06, 23.4], [7.16, 4.61, 23.4], [5.05, 10.12, 24.83], [5.7, 2.53, 24.87], [1.46, 2.53, 24.87], [2.11, 10.13, 24.85], [3.58, 3.81, 25.19], [7.16, 8.87, 25.19], [3.58, 8.86, 25.19], [0.01, 3.78, 25.18], [2.13, 7.61, 25.52], [1.49, 5.06, 25.47], [5.69, 5.05, 25.49], [5.03, 7.6, 25.51], [1.79, 1.28, 26.95], [5.38, 1.33, 26.97], [1.78, 6.3, 26.95], [5.38, 6.3, 26.95], [3.56, 2.58, 26.99], [7.15, 0.04, 26.93], [0.0, 7.09, 26.88], [3.59, 5.53, 26.97], [0.0, 3.0, 26.97], [3.59, 9.76, 26.92], [1.42, 5.01, 28.32], [5.73, 5.07, 28.43], [3.52, 3.9, 28.76], [0.02, 3.79, 28.76], [5.67, 2.57, 29.03], [1.47, 2.58, 29.1], [2.45, 7.45, 48.84], [5.48, 7.7, 48.52], [0.02, 9.24, 48.52], [3.8, 8.8, 48.22], [5.19, 0.14, 48.05], [2.36, 0.08, 48.06], [5.67, 6.26, 46.45], [2.02, 6.48, 47.01], [5.42, 1.36, 46.44], [2.0, 1.28, 46.47], [0.49, 8.27, 46.77], [3.84, 5.29, 46.64], [3.69, 2.31, 46.57], [0.12, 1.16, 47.12], [3.5, 8.05, 46.35], [6.96, 4.53, 46.5], [5.12, 0.01, 44.96], [5.79, 2.45, 44.77], [1.56, 2.54, 44.9], [2.12, 0.08, 44.84], [3.56, 4.06, 44.52], [0.07, 8.61, 44.4], [3.62, 8.87, 44.46], [0.05, 3.87, 44.58], [2.11, 7.67, 44.0], [1.54, 5.09, 44.07], [5.72, 5.12, 44.1], [5.1, 7.66, 44.01], [1.87, 1.25, 42.81], [5.46, 1.34, 42.81], [1.83, 6.35, 42.49], [5.41, 6.35, 42.49], [3.63, 2.68, 42.76], [0.05, 10.06, 42.77], [0.04, 7.22, 42.55], [3.63, 5.46, 42.53], [0.0, 3.03, 42.53], [3.58, 9.71, 42.53], [1.5, 5.13, 40.87], [2.18, 7.55, 40.86], [5.08, 7.58, 40.87], [5.75, 5.14, 40.85], [0.01, 9.09, 40.49], [3.61, 3.61, 40.46], [0.04, 3.77, 40.56], [3.62, 8.93, 40.57], [5.7, 2.55, 40.1], [5.11, 0.01, 40.09], [2.13, 0.03, 40.11], [1.54, 2.56, 40.09], [5.45, 6.32, 38.85], [1.87, 6.41, 38.85], [5.42, 1.29, 38.53], [1.83, 1.28, 38.53], [0.04, 7.75, 38.8], [3.63, 4.99, 38.81], [3.63, 2.16, 38.59], [0.04, 0.39, 38.57], [3.59, 8.09, 38.57], [7.16, 4.64, 38.57], [5.08, 0.06, 36.91], [5.76, 2.49, 36.9], [1.5, 2.51, 36.91], [2.17, 0.07, 36.89], [3.59, 4.03, 36.53], [0.02, 8.68, 36.5], [3.62, 8.84, 36.6], [0.04, 3.87, 36.61], [2.12, 7.62, 36.14], [1.53, 5.08, 36.13], [5.71, 5.09, 36.15], [5.12, 7.63, 36.13], [1.9, 1.19, 34.86], [5.48, 1.39, 34.88], [1.83, 6.35, 34.56], [5.41, 6.35, 34.55], [3.63, 2.7, 34.8], [0.05, 10.04, 34.82], [0.05, 7.23, 34.62], [3.63, 5.47, 34.63], [7.11, 3.04, 34.63], [3.54, 9.69, 34.63], [1.52, 5.07, 32.98], [2.17, 7.53, 32.93], [5.12, 7.69, 33.04], [5.73, 5.17, 32.9], [7.05, 9.04, 32.6], [3.54, 3.69, 32.59], [0.01, 3.77, 32.67], [3.59, 8.93, 32.68], [5.66, 2.52, 32.28], [5.09, 0.01, 32.16], [2.11, 0.05, 32.27], [1.54, 2.56, 32.23], [5.57, 6.1, 30.68], [1.95, 6.51, 30.85], [5.39, 1.34, 30.63], [1.81, 1.28, 30.66], [0.06, 7.74, 30.82], [3.65, 4.94, 30.71], [3.59, 2.21, 30.62], [0.01, 0.42, 30.67], [3.52, 8.1, 30.72], [7.09, 4.46, 30.65], [5.11, 0.03, 29.07], [2.07, 0.05, 29.05], [7.13, 8.81, 28.76], [3.58, 8.85, 28.78], [2.1, 7.51, 28.45], [5.1, 7.57, 28.4]], "relaxed_positions_A": [[2.02, 7.67, 7.16], [5.14, 7.67, 7.16], [7.16, 9.12, 7.49], [3.58, 8.65, 7.51], [5.0, 0.04, 7.69], [2.17, 0.04, 7.69], [5.36, 6.44, 9.13], [1.81, 6.44, 9.14], [5.28, 1.11, 9.19], [1.88, 1.1, 9.19], [7.16, 7.86, 9.17], [3.58, 5.24, 9.11], [3.58, 1.97, 9.1], [0.0, 0.84, 8.83], [3.58, 8.11, 9.22], [7.16, 4.92, 9.04], [5.14, 10.13, 10.62], [5.71, 2.63, 10.41], [1.45, 2.63, 10.42], [2.02, 10.12, 10.62], [3.58, 3.73, 10.61], [0.0, 8.75, 11.11], [3.58, 8.81, 11.08], [0.0, 3.93, 10.59], [2.13, 7.63, 11.27], [1.45, 5.11, 11.23], [5.72, 5.11, 11.23], [5.04, 7.63, 11.27], [1.73, 1.42, 12.68], [5.43, 1.41, 12.69], [1.81, 6.25, 12.7], [5.38, 6.26, 12.7], [3.58, 2.61, 12.61], [7.16, 0.07, 12.73], [7.16, 7.16, 12.71], [3.58, 5.59, 12.74], [7.16, 3.01, 12.67], [3.58, 9.74, 12.68], [1.46, 5.07, 14.13], [2.12, 7.6, 14.13], [5.04, 7.6, 14.13], [5.7, 5.07, 14.13], [0.0, 8.87, 14.46], [3.58, 3.8, 14.46], [0.0, 3.8, 14.46], [3.58, 8.87, 14.46], [5.7, 2.53, 14.8], [5.04, 0.0, 14.8], [2.12, 0.0, 14.8], [1.46, 2.53, 14.8], [5.37, 6.33, 16.26], [1.79, 6.33, 16.26], [5.37, 1.27, 16.26], [1.79, 1.27, 16.26], [0.0, 7.6, 16.26], [3.58, 5.07, 16.26], [3.58, 2.07, 16.26], [0.0, 0.47, 16.26], [3.58, 8.07, 16.26], [0.0, 4.6, 16.26], [5.04, 0.0, 17.72], [5.7, 2.53, 17.72], [1.46, 2.53, 17.72], [2.12, 0.0, 17.72], [3.58, 3.8, 18.05], [0.0, 8.87, 18.05], [3.58, 8.87, 18.05], [0.0, 3.8, 18.05], [2.12, 7.6, 18.38], [1.46, 5.07, 18.38], [5.7, 5.07, 18.38], [5.04, 7.6, 18.38], [1.79, 1.27, 19.84], [5.37, 1.27, 19.84], [1.79, 6.33, 19.84], [5.37, 6.33, 19.84], [3.58, 2.53, 19.84], [0.0, 0.0, 19.84], [0.0, 7.13, 19.84], [3.58, 5.53, 19.84], [0.0, 3.0, 19.84], [3.58, 9.66, 19.84], [1.46, 5.07, 21.3], [2.12, 7.6, 21.3], [5.04, 7.6, 21.3], [5.7, 5.07, 21.3], [0.0, 8.87, 21.63], [3.58, 3.8, 21.63], [0.0, 3.8, 21.63], [3.58, 8.87, 21.63], [5.7, 2.53, 21.96], [5.04, 0.0, 21.96], [2.12, 0.0, 21.96], [1.46, 2.53, 21.96], [5.37, 6.34, 23.43], [1.8, 6.34, 23.44], [5.37, 1.26, 23.42], [1.79, 1.26, 23.42], [0.0, 7.61, 23.44], [3.59, 5.06, 23.43], [3.58, 2.05, 23.43], [0.0, 0.49, 23.42], [3.58, 8.08, 23.42], [7.16, 4.58, 23.43], [5.05, 10.12, 24.87], [5.71, 2.53, 24.89], [1.46, 2.53, 24.89], [2.11, 10.13, 24.88], [3.58, 3.79, 25.23], [7.16, 8.87, 25.25], [3.58, 8.88, 25.23], [0.01, 3.79, 25.21], [2.15, 7.6, 25.57], [1.47, 5.06, 25.54], [5.72, 5.05, 25.56], [5.02, 7.59, 25.57], [1.79, 1.28, 27.02], [5.38, 1.31, 27.03], [1.78, 6.31, 27.01], [5.38, 6.31, 27.0], [3.57, 2.58, 27.08], [7.16, -0.02, 27.07], [0.01, 7.08, 26.96], [3.59, 5.54, 27.02], [0.01, 3.0, 27.02], [3.59, 9.73, 26.99], [1.42, 5.0, 28.38], [5.72, 5.08, 28.52], [3.53, 3.93, 28.84], [0.03, 3.79, 28.81], [5.69, 2.56, 29.12], [1.46, 2.57, 29.2], [2.54, 7.54, 48.98], [5.59, 7.67, 48.6], [0.2, 9.28, 48.64], [3.93, 8.81, 48.31], [5.31, 0.14, 48.2], [2.48, 0.1, 48.17], [5.73, 6.36, 46.65], [2.13, 6.49, 47.19], [5.55, 1.32, 46.57], [2.12, 1.32, 46.61], [0.62, 8.31, 46.9], [3.97, 5.33, 47.02], [3.85, 2.31, 46.71], [0.25, 1.17, 47.29], [3.58, 8.06, 46.44], [7.05, 4.65, 46.69], [5.27, -0.06, 45.14], [5.99, 2.43, 44.94], [1.68, 2.67, 45.14], [2.28, 0.16, 44.96], [3.63, 4.1, 44.77], [0.12, 8.51, 44.47], [3.71, 8.9, 44.54], [0.13, 3.96, 44.79], [2.22, 7.72, 43.99], [1.63, 5.15, 44.23], [5.78, 5.14, 44.23], [5.15, 7.7, 43.97], [2.04, 1.25, 42.96], [5.68, 1.5, 42.93], [1.92, 6.3, 42.57], [5.45, 6.29, 42.56], [3.8, 2.64, 43.18], [0.22, 10.06, 43.05], [0.11, 7.13, 42.61], [3.69, 5.39, 42.66], [0.05, 3.13, 42.69], [3.62, 9.79, 42.62], [1.58, 5.08, 40.97], [2.25, 7.53, 40.95], [5.12, 7.56, 40.97], [5.8, 5.12, 40.94], [0.07, 9.16, 40.59], [3.63, 3.55, 40.62], [0.09, 3.76, 40.65], [3.67, 8.92, 40.66], [5.78, 2.48, 40.29], [5.17, -0.04, 40.15], [2.18, 0.03, 40.22], [1.58, 2.55, 40.2], [5.52, 6.28, 38.99], [1.96, 6.43, 38.98], [5.46, 1.28, 38.64], [1.89, 1.29, 38.62], [0.12, 7.72, 39.03], [3.7, 4.96, 39.05], [3.68, 2.17, 38.73], [0.1, 0.42, 38.72], [3.58, 8.08, 38.67], [7.16, 4.58, 38.67], [5.13, 0.03, 37.05], [5.79, 2.48, 37.01], [1.55, 2.55, 37.05], [2.21, 0.09, 37.0], [3.61, 4.07, 36.6], [0.02, 8.62, 36.61], [3.65, 8.83, 36.71], [0.07, 3.87, 36.71], [2.16, 7.6, 36.26], [1.56, 5.07, 36.22], [5.74, 5.1, 36.24], [5.14, 7.63, 36.23], [1.94, 1.17, 34.97], [5.52, 1.4, 35.01], [1.85, 6.35, 34.66], [5.44, 6.35, 34.64], [3.67, 2.7, 34.96], [0.09, 10.03, 35.0], [0.07, 7.22, 34.75], [3.65, 5.48, 34.73], [7.13, 3.04, 34.73], [3.55, 9.68, 34.74], [1.53, 5.08, 33.1], [2.2, 7.53, 33.04], [5.14, 7.71, 33.17], [5.75, 5.18, 32.99], [7.04, 9.06, 32.7], [3.56, 3.66, 32.67], [0.02, 3.78, 32.76], [3.61, 8.94, 32.77], [5.69, 2.52, 32.37], [5.1, 0.02, 32.25], [2.13, 0.08, 32.39], [1.54, 2.57, 32.31], [5.59, 6.09, 30.75], [1.96, 6.52, 30.99], [5.41, 1.34, 30.72], [1.82, 1.28, 30.76], [0.06, 7.73, 30.98], [3.66, 4.95, 30.86], [3.6, 2.21, 30.72], [0.02, 0.41, 30.77], [3.52, 8.11, 30.82], [7.11, 4.48, 30.74], [5.11, 0.02, 29.17], [2.1, 0.05, 29.15], [7.13, 8.8, 28.88], [3.59, 8.84, 28.86], [2.11, 7.5, 28.53], [5.09, 7.57, 28.47]], "largest_force_eV_per_A": 0.034}, "notes_on_the_results": {"warnings": ["Gd₂Ti₂O₇'s bare levels, and so the dipole, are those of its partly filled plane, and may be far from a real surface's. So may the line-up, where the crystals hardly bond.", "The slab of Bi₂Sn₂O₇ carries a field, by which its levels are put 0.16 eV higher at the interface than in its middle. The values are less sure for that.", "In the slab of Bi₂Sn₂O₇, the elements' potentials have shifted from the bulk's by amounts that differ by 0.32 eV, and their mean places its edges.", "Bi₂Sn₂O₇'s bare levels, and so the dipole, are those of its partly filled plane, and may be far from a real surface's. So may the line-up, where the crystals hardly bond.", "In the joined cell, through much of the slab of Bi₂Sn₂O₇, some distances between neighbours have changed by about 0.4 Å beyond any strain, so it may no longer have the structure that is named.", "The 4f electrons of Gd are held in the core, as for a trivalent atom. The earlier builds, which ran the first relaxations and any first HSE06 run, had pslibrary's PAW files with an added f projector that was set by agreement with VASP.", "The film is thin, and has vacuum above it, so one under an electrode could keep more polarisation. Where the cell is wide enough, it may have lost its field by splitting into columns that are polarised in opposite directions, in a pattern that depends on the cell and can differ between the joined cell and the film alone. The comparison with measurements had nearly rigid films, and doesn't test a freed one.", "The comparison with measurements had no search of the whole zone, and took every spin–orbit shift from r²SCAN, so it doesn't test how the edges of Bi₂Sn₂O₇ are found here."]}, "run_times": ["structure search with the learned potential PET-MAD and D3 (242 atoms): 1,051 s on 16 vCPUs (AMD EPYC).", "r²SCAN+rVV10 potentials and edges of a bulk crystal in our DFT code (22 atoms): 9 s on 16 vCPUs (AMD EPYC).", "HSE06 band edges of a bulk crystal in our DFT code (22 atoms): 91 s on 60 vCPUs (AMD EPYC).", "r²SCAN+rVV10 potentials and edges of a bulk crystal in our DFT code (22 atoms): 18 s on 16 vCPUs (AMD EPYC).", "HSE06 band edges of a bulk crystal in our DFT code (22 atoms): 12 s on 60 vCPUs (AMD EPYC).", "r²SCAN+rVV10 relaxation of a slab in our DFT code, 3 runs (132 to 242 atoms): 363 to 4,362 s each on 16 vCPUs (AMD EPYC).", "r²SCAN+rVV10 single point of a slab in our DFT code, 2 runs (132 to 242 atoms): 231 to 2,121 s each on 16 vCPUs (AMD EPYC, Intel Xeon).", "r²SCAN+rVV10 relaxation of a slab in our DFT code (110 atoms): 111 s on 16 vCPUs (AMD EPYC).", "r²SCAN+rVV10 single point of a slab in our DFT code (110 atoms): 61 s on 16 vCPUs (AMD EPYC).", "r²SCAN+rVV10 single point of a slab in our DFT code, 2 runs (242 atoms): 126 to 185 s each on 32 vCPUs (AMD EPYC).", "r²SCAN+rVV10 single point of a slab in our DFT code, 3 runs (110 to 132 atoms): 49 to 126 s each on 16 vCPUs (AMD EPYC, Intel Xeon).", "potentials and band edges of a bulk crystal in our DFT code, in r²SCAN+rVV10, 2 runs (22 atoms): 7 s each on 16 vCPUs (AMD EPYC).", "r²SCAN+rVV10 relaxation of a slab in our DFT code, by its own optimiser, 2 runs (110 to 242 atoms): 68 to 455 s each on 32 vCPUs (AMD EPYC, Intel Xeon).", "HSE06 band edges of Gd₂Ti₂O₇, at listed points and over the zone, in our DFT code (22 atoms): 23 s on 16 vCPUs (AMD EPYC).", "HSE06 band edges of Bi₂Sn₂O₇, at listed points and over the zone, in our DFT code (22 atoms): 24 s on 16 vCPUs (AMD EPYC).", "HSE06 band edges of Bi₂Sn₂O₇ over the zone, without and with spin–orbit coupling, each started from r²SCAN, in our DFT code (22 atoms): 488 s on 16 vCPUs (Intel Xeon)."]}